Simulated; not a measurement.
{"formula": "BaSrTi2O6", "space_group": "Fm-3m", "property": "relaxed structure and ground state", "method": {"name": "MS2", "program": "VASP 6.6.1", "in_general": "The crystal is relaxed with density functional theory in VASP, a plane-wave PAW code, using MS2, a meta-GGA functional, with spin. DFT starts from a learned potential's guess (PET-MAD or PET-OMat) where that lies near the starting structure, and from the starting structure too where the guess goes far. A few collinear magnetic orders are tried wherever a moment survives, and the relaxation keeps the starting symmetry unless such an order lowers it. All this is at 0 K, for perfectly ordered crystals, without zero-point energy, spin–orbit coupling, a Hubbard U or long-range dispersion forces. VASP gives the energies, forces and stresses, and our own optimiser moves the atoms and the cell, with the stress corrected for the finite cutoff. In our tests, runs on one structure settled in states up to 0.17 eV per atom apart, and volumes were up to 8% too small.", "caveats": ["The real crystal has Ba and Sr at random. This is an ordered cubic model of it, in which they alternate."]}, "values": {"volume_Å3_per_atom": 12.31, "density_g_per_cm3": 5.62, "formation_energy_eV_per_atom": -3.26, "band_gap_eV": 2.15, "least_direct_gap_eV": 2.15, "magnetic_order": "none"}, "structure": {"cell": {"a": 7.896}, "sites": [["Ba", "4a", 0, 0, 0], ["Sr", "4b", 0.5, 0.5, 0.5], ["Ti", "8c", 0.25, 0.25, 0.25], ["O", "24d", 0, 0.25, 0.25]], "relaxed_in": "MS2", "starting_structure": "a guess, made by putting Sr on some of the Ba sites of a supercell of BaTiO3", "before_relaxation": {"space_group": "Fm-3m", "cell": {"a": 7.899}, "sites": [["Ba", "4a", 0, 0, 0], ["Sr", "4b", 0.5, 0.5, 0.5], ["Ti", "8c", 0.25, 0.25, 0.25], ["O", "24d", 0, 0.25, 0.25]]}}, "notes_on_the_results": {"notes": ["Relaxed BaSrTi₂O₆: space group Fm-3m, 10 atoms in the primitive cell, 12.31 Å³ per atom, 5.62 g/cm³", "Neighbours: Ba has 12 O at 2.79 Å [BaO₁₂ cuboctahedron]. Sr has 12 O at 2.79 Å [SrO₁₂ cuboctahedron]. Ti has 6 O at 1.97 Å [TiO₆ octahedron]. O has 2 Ti at 1.97 Å (180° apart), 2 Ba at 2.79 Å and 2 Sr at 2.79 Å. The shortest Ba–Ti distance is 3.42 Å, Sr–Ti 3.42 Å, Ba–Sr 3.95 Å and Ti–Ti 3.95 Å.", "Formation energy: −3.260 eV per atom, from bcc Ba (space group Im-3m), fcc Sr (space group Fm-3m), hcp Ti (space group P6_3/mmc) and O₂ molecules.", "Magnetism: no moments survive from a start with parallel spins.", "Band gap (MS2): 2.15 eV, direct, at Γ."]}, "run_times": {"this_calculation": ["The learned potential PET-MAD, first guess at the structure, which DFT may not use (10 atoms): 14 s on 4 vCPUs (AMD EPYC).", "VASP, MS2 single point, 2 runs (10 atoms): 85 s (6×6×6 k-mesh) and 2.5 min (4×4×4 k-mesh, spin-polarised, light settings) on 4 vCPUs.", "The learned potential PET-OMat, finite-difference Hessian to precondition DFT's relaxation (10 atoms): 14 s on 4 vCPUs (AMD EPYC).", "VASP, MS2 relaxation (10 atoms, 4×4×4 k-mesh, 3 steps): 2.7 min on 4 vCPUs (AMD EPYC).", "VASP, MS2 single point with band energies (10 atoms, 4×4×4 k-mesh, bands at 34 k-points): 2.3 min on 4 vCPUs (AMD EPYC).", "Together these used 38 vCPU-minutes."]}}